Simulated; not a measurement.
{"series": "Pairs of C on a site of N with a defect on a site of Si in orthorhombic Si2N2O, at the charge -2", "what_changes": "the partner", "about": "These values are gathered from the members' own records, and the series may have further members that aren't given here. A pair of members is compared in the methods that have both. The methods disagree on it if two put it in opposite orders, each by more than any stated margin, and it's otherwise too close to tell if one is within that margin. Signs are counted likewise. A percentage is null where the mean size is within the margin. Agreement between methods doesn't show that they're right.", "quantities": [{"quantity": "the relaxation volume with the Fermi level tied to the valence band's edge, in Å³", "methods_and_checks": ["Plane-wave PAW DFT, from supercells' stresses, with each method on its own lattice. Against measurements, and as a share of their mean size, HSE06 missed the volumes of 12 dopants in Si, Ge, GaAs and diamond by 20% on average, the pressure shifts of 16 levels in Si, Ge, GaAs and InP by 19%, and the traceless dipoles of 6 defects in Si and diamond by 26%, with every clear sign right. Most of those levels' shifts are largely the band's own. No other host was checked, and so no oxide or nitride."], "members": [{"member": "B on a site of Si", "note": "In the search this pair lay above its separated parts at every Fermi level, so it isn't bound, and would last only while they can't move.", "HSE06": 1.5, "DD-r²SCAN": 2.2, "r²SCAN": 3.2}, {"member": "P on a site of Si", "note": "In the search this pair lay above its separated parts at every Fermi level, so it isn't bound, and would last only while they can't move.", "HSE06": 14.1, "DD-r²SCAN": 14.6, "r²SCAN": 16.5}], "agreement": {"margin": 0.7, "all methods": {"on_each_member's_sign": {"agree": 2, "disagree": 0}, "on_each_pair's_order": {"agree": 1, "disagree": 0}}, "DD-r²SCAN against HSE06": {"on_each_member's_sign": {"agree": 2, "disagree": 0}, "on_each_pair's_order": {"agree": 1, "disagree": 0}, "mean_difference": 0.6, "mean_absolute_difference_as_percent_of_the_mean_size": 7.7, "mean_absolute_difference_in_changes_between_members_as_percent_of_their_mean_size": 1.6}, "r²SCAN against HSE06": {"on_each_member's_sign": {"agree": 2, "disagree": 0}, "on_each_pair's_order": {"agree": 1, "disagree": 0}, "mean_difference": 2.05, "mean_absolute_difference_as_percent_of_the_mean_size": 26.3, "mean_absolute_difference_in_changes_between_members_as_percent_of_their_mean_size": 5.6}}}]}